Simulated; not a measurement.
{"formula": "Ti5Ge2As2", "space_group": "Cmce", "property": "plasma frequency and Fermi velocity", "method": {"name": "r²SCAN", "program": "The DFT code and BoltzTraP2 26.3.1", "known_error": "In our tests on 28 metals, its plasma frequencies missed the measured ones by 13% in the median and were mostly too high, most of all in the magnets Fe and FeSn, at 1.7 and 2.6 times the measured."}, "notes": ["BoltzTraP2 interpolated the bands from 2160 irreducible k-points. The sums over the Fermi surface are at 300 K, without spin–orbit coupling. The plasma frequency is Drude's, unscreened. All electrons are taken to have one mean free path λ, which isn't calculated. Correlations that make electrons heavier are left out."], "values": {"plasma_frequency_eV": 1.84, "rms_fermi_velocity_1e5_m_per_s": 2.5, "resistivity_times_mean_free_path_1e-16_ohm_m2": 39.0, "lowest_plasma_frequency_eV": 1.7, "highest_plasma_frequency_eV": 1.92, "resistivity_times_mean_free_path_along_best_axis_1e-16_ohm_m2": 35.3, "resistivity_times_mean_free_path_along_worst_axis_1e-16_ohm_m2": 44.6}, "structure": {"cell": {"a": 12.797, "b": 6.786, "c": 6.714}, "sites": [["Ti", "4a", 0, 0, 0], ["Ti", "16g", 0.1371, 0.162, 0.3358], ["Ge", "8f", 0, 0.1346, 0.633], ["As", "8d", 0.2019, 0, 0]], "relaxed_in": "r²SCAN", "starting_structure": "a guess, made by putting other elements into another crystal's structure, and relaxing or resizing it with learned potentials"}, "ground_state": {"method": "r²SCAN", "program": "dft", "energy_above_hull_meV_per_atom": 0, "magnetic_order": "none"}, "notes_on_the_results": {"notes": ["The plasma frequency is 1.92 eV along a, 1.91 along b and 1.70 along c, with a root mean square of 1.84. On their own k-mesh, these sums have 0.34 states per eV and atom at the Fermi level.", "The resistivity times λ is 35.3 × 10⁻¹⁶ Ω m² along b, 38.2 along a and 44.6 along c, with a harmonic mean of 39.0."]}, "run_times": {"this_property": ["r²SCAN single point with band energies, 10 runs (18 atoms, 144 k-points): from 16 s (bands at 58 k-points) to 65 s (bands at 1,080 k-points) on 16 vCPUs (AMD EPYC), summing to 6.1 min.", "BoltzTraP2, band interpolation and Boltzmann transport, 5 runs (18 atoms, 13 bands): from 3 s (58 irreducible k-points) to 25 s (2,160 irreducible k-points) on 4 vCPUs (Intel Xeon), summing to 40 s.", "Together these used 1.7 vCPU-hours."]}}